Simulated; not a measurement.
{"property": "local vibrational modes of a defect", "host": "α-Al₂O₃", "formula": "Al2O3", "defect": "Si on a site of Al paired with Zr on a site of Al", "symbol": "Si_Al–Zr_Al", "charge": "0", "space_group_of_the_host": "R-3c", "series": ["Local modes of Si on a site of Al paired with another defect, in α-Al₂O₃", "Local modes of Si_Al–Zr_Al in α-Al₂O₃, by charge", "Local modes of Si_Al–Zr_Al(0) across hosts"], "method": "Every value is calculated by DFT, and not measured, in the plane-wave PAW program VASP 6.6.1, and is in the meta-GGA r²SCAN unless it's under another method's name. The cell has 80 sites, on the lattice of r²SCAN in our DFT code, with one mean-value k-point, a cutoff of 500 eV and the PAW files Al, O_GW_new, Si and Zr_sv_GW. Each run began with a rough one in PBEsol. The form and spin that it starts from were the lowest at this charge in HSE06, in a search of many sites, shapes and spins in our DFT code, on an earlier build, in which this charge is stable for some Fermi levels. That leaves out states whose carrier spreads into the host's bands. Such a search misses a lower form in about 4% of cases. r²SCAN relaxed that start, and moved the light atom (Si#1) by ±0.02 Å along three axes. The other force constants began as the perfect supercell's in r²SCAN, with guessed springs for new bonds. Those that a local mode needs were then calculated, by further moves along it, until at least 95% of it lay along calculated moves. That analysis is by our own code. To compare methods, the screened hybrid HSE06 and the GGAs PBEsol and RPBE were each set to relax the defect in that cell, and to move one light atom there along its stiffest axis. All keep that one lattice. Each method's own would change its values. There is no dispersion term, spin–orbit coupling, temperature or zero-point expansion of the lattice.", "lab_check": "For modes of heavier atoms, r²SCAN passed a check against 45 measured lines in semiconductors, with none in an oxide. It found no mode for one. Its harmonic values of the rest were 2.0% off on average and 9% at worst, and its changes between defects in one host were 8% off, with the right sign in 269 of the 270 that were over 3%. HSE06 was about 2% off, and PBEsol and RPBE 3 to 4% too low. Over both H and heavier atoms, 45 isotope shifts were 4.6% off. Most of the measured lines were read in abstracts, reviews and tables, and no mode in a gap of the host's bands was among them.", "known_error": "In 95 defects in oxides, nitrides and other crystals with wide gaps, a cell of about twice this size changed local modes by 0.5% on average and 2.6% at most, but for one that relaxed otherwise. A 2×2×2 k-mesh changed those of about 120 defects by 0.2% on average and 3% at most. Harder PAW files at 950 eV changed 115 defects' modes by 0.5% on average and 7% at most. Moving every atom changed three defects' by at most 0.2%. A mode near a band's edge can count as local in one cell and not in another, and one can be missed if it's weakly localised, above all in a gap, or if it lies mostly on a displaced neighbour. Under 1,000 cm⁻¹ HSE06's values, which come from its forces, are now and then rough. ", "definitions": "A local mode here lies outside the perfect crystal's phonon bands (over 1% above their top, or in a gap and 2.5% clear of them), and has at least 30% of its kinetic energy on the light atoms and their neighbours. The defect's other atoms may have modes of their own, which are given apart, and only where they were calculated and lie over 2% above the bands. The point group is that of the atoms within about 3 Å of the defect, to 0.05 Å. Modes that it makes degenerate are given as one, at their mean, since the cell's shape and its k-points can split them, and can lower the point group too. Wavenumbers are harmonic unless they're called anharmonic, and are for each element's commonest isotope. Whether a mode shows in infrared absorption or Raman scattering isn't calculated. A light atom's force constants and own wavenumbers are with every other atom held, along its three principal axes, and aren't lines of a spectrum. Its quartiles are those of the wavenumbers among which its kinetic energy along that axis is shared once all atoms move. Inside the host's bands these are rough, since they rest mostly on the perfect crystal's force constants, and are no sharp lines. A small v is a vacancy.", "structure_in_r²SCAN": {"shape": "One Zr lies 0.41 Å from a 6-fold site of Al, with 6 O at 2.04 to 2.18 Å and 1 Si at 2.52 Å. One Si lies on a 6-fold site of Al, with 3 O at 1.72 Å. Those two atoms are 2.52 Å apart.", "point_group": "C3", "atoms_Å": {"Si#1": "0.000 0.000 0.000", "O#2": "-0.890 1.327 -0.626", "O#3": "-0.704 -1.436 -0.627", "O#4": "1.595 0.108 -0.627", "Zr#5": "0.000 0.001 2.517"}, "largest_force_left_eV/Å": 0.008}, "electrons_in_r²SCAN": {"net_spin_μB": 0, "least_gap_within_one_spin_at_the_k_point_eV": 3.02, "energies_of_other_net_spins_above_it_unrelaxed_eV": {"2 μB": 2.64}}, "top_of_the_host's_phonon_bands_in_r²SCAN": "877 cm⁻¹, from the force constants of a perfect cell of 190 sites. Those lack the long-range field of the longest longitudinal optical waves, which may lie higher, or in a gap. Without that field a gap among the optical bands can also close, and a mode in it then isn't listed.", "local_modes": "In r²SCAN none was found about Si#1, whose motion is shared among the host's own modes, or only weakly localised.", "light_atoms_in_r²SCAN": [{"atom": "Si#1", "neighbours_Å": {"O#2": 1.717, "O#4": 1.717, "O#3": 1.717}, "principal_axes": [{"axis": "-0.06 -0.03 1.00", "force_constant_eV/Å²": 29.9, "own_wavenumber_cm⁻¹": 539, "quartiles_cm⁻¹": [400, 490, 630]}, {"axis": "-0.66 0.76 -0.02", "force_constant_eV/Å²": 29.6, "own_wavenumber_cm⁻¹": 536, "quartiles_cm⁻¹": [330, 450, 630]}, {"axis": "0.75 0.66 0.06", "force_constant_eV/Å²": 29.5, "own_wavenumber_cm⁻¹": 536, "quartiles_cm⁻¹": [330, 450, 630]}]}], "own_wavenumber_of_Si#1_along_its_stiffest_axis": {"by_method_cm⁻¹": {"r²SCAN": 539, "HSE06": 542, "PBEsol": 522, "RPBE": 528}, "methods'_range_as_%_of_their_mean": 3.8}, "bonds_by_method_Å": {"mean from Si#1 to O#2, O#4 and O#3": {"r²SCAN": 1.717, "HSE06": 1.714, "PBEsol": 1.732, "RPBE": 1.729}}, "host_crystal": {"primitive_cell_Å": ["-4.7596 0.0000 0.0000", "2.3798 -4.1219 0.0000", "-2.3798 1.3740 4.3321"], "supercell_matrices": {"80 sites": [[-2, -2, 0], [-2, 0, 0], [0, 0, -2]]}}, "run_times": ["r²SCAN relaxation, force constants and local modes, in VASP, in the small cell (80 atoms): 727 s on 16 vCPUs (AMD EPYC).", "HSE06 relaxation and displacements, in VASP, in the small cell (80 atoms): 1,187 s on 16 vCPUs (AMD EPYC).", "PBEsol relaxation and displacements, in VASP, in the small cell (80 atoms): 381 s on 16 vCPUs (AMD EPYC).", "RPBE relaxation and displacements, in VASP, in the small cell (80 atoms): 206 s on 16 vCPUs (Intel Xeon).", "r²SCAN single point at another spin, in VASP, in the small cell (80 atoms): 131 s on 16 vCPUs (Intel Xeon)."]}